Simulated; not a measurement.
{"material": "I4₁/amd LuVO₄(100) on F-43m BeS(111)B", "family": "junctions of semiconductors and insulators", "design": {"substrate": "BeS", "film": "LuVO4", "fit": 1}, "method": "One abrupt interface between two stoichiometric slabs in vacuum, at 0 K, with the film strained to the substrate. Indices are on the axes of each space group's standard setting. Each crystal was relaxed beforehand in r²SCAN+rVV10 in VASP. The learned potential PET-MAD ranked its faces and endings, and with D3 chose the arrangement, and but for magnetic metals and some other magnets set the film's thinning and inner displacements and each slab's far face, which DFT holds as they are. r²SCAN+rVV10 in our DFT code (PAW, 480 eV, dipole correction) relaxed up to 6 Å on each side of the interface, and the same atoms of each slab alone, for up to three pairs of endings. The values are those of the pair with the highest work of separation less the cost of its two cuts, which is the potential's less what the bare slabs gain in DFT. Band edges are those of the unstrained bulk crystals in HSE06, plus any spin–orbit shift from r²SCAN in VASP, lined up by the atoms' potentials in each slab's middle, and followed to the interface along any field there.", "check_against_measurements": {"summary": "The valence offsets were compared with published measurements on 103 pairs, whatever face was measured, and the conduction offsets on 40, many of them derived from measured gaps. They were 0.91 and 0.93 eV off (root mean square). Half of the valence offsets were within 0.38 eV, but 19 missed by over 1 eV, and the worst by 3.9 eV. Sorted afterwards, those with a face that is said to be made neutral by a partly filled plane, or with a warning of a field, did no better than predicting no change, and those with a gap of over 6 eV were about 1.2 eV off. The work and the dipole are unchecked. About a fifth of the library was added after this comparison: most of its magnets, ordered alloys and semimetals, every crystal of over 24 atoms, and those with Pr, Nd or a noble gas.", "properties": {"valence offset": {"bar": "missed, with a mean error in a change of 0.92 eV, against a bar of 0.35 and 1.76 for predicting no change", "least_change_taken_as_resolved": "0.95 eV"}, "conduction offset": {"bar": "missed, with a mean error in a change of 0.70 eV, against a bar of 0.35 and 1.42 for predicting no change", "least_change_taken_as_resolved": "0.95 eV"}}}, "known_limit": "Where our DFT code holds a lanthanide's 4f shell in the core, it uses pslibrary's PAW files with an added f projector. That projector was set by agreement with VASP, so a repeat in VASP isn't wholly independent. Our DFT code often warns that a k-mesh, which is shifted off Γ, lacks the crystal's symmetry. For 107 bulk crystals with that warning, the HSE06 gaps were within 0.1 eV of VASP's. Its effect on the slabs is untested.", "warnings": ["The 4f electrons of Lu are held in the core, as for a trivalent atom, by pslibrary's PAW files with an added f projector that was set by agreement with VASP.", "Nothing tests how far the two crystals would react in time, or whether this interface could be grown. Other faces, endings or oxygen contents can give very different values."], "caution": "Some of these results are doubtful; see the notes after them.", "substrate": {"formula": "BeS", "space_group": "F-43m", "lattice_lengths_A": [4.865, 4.865, 4.865], "face": "(111)B", "cells_in_the_ending": 4, "outer_planes_before_relaxing": "Be, S₄ at 2.1 Å, Be₄ at 2.8 Å", "on_the_relaxed_bare_face": "each element's outermost atom lies at a depth of 0.0 Å for Be and 0.4 Å for S", "hse06_gap_eV": 4.08, "r2scan_rvv10_gap_without_spin_orbit_coupling_eV": 3.53, "spin_orbit_coupling_included": false, "bare_ionisation_energy_eV": 6.94, "bare_electron_affinity_eV": 2.86}, "film": {"formula": "LuVO4", "space_group": "I4_1/amd", "lattice_lengths_A": [6.945, 6.945, 6.195], "face": "(100)", "cells_in_the_ending": 1, "outer_planes_before_relaxing": "O₂, Lu₂V₂O₄ at 1.3 Å, O₂ at 2.6 Å", "on_the_relaxed_bare_face": "each element's outermost atom lies at a depth of 0.0 Å for O, 1.2 Å for V and 1.4 Å for Lu", "note": "The lattice lengths are the unstrained crystal's, and the bare levels the strained film's.", "hse06_gap_eV": 4.42, "r2scan_rvv10_gap_without_spin_orbit_coupling_eV": 3.26, "spin_orbit_coupling_included": true, "bare_ionisation_energy_eV": 8.86, "bare_electron_affinity_eV": 4.44}, "fit": "2 cells of LuVO₄(100) on 8 of BeS(111)B, with [010] along [10-1], in 82.0 Å² and 272 atoms; the film is strained by −0.9% and −3.8% in the plane and +1.6% along its normal", "values": {"valence_offset_eV": -3.45, "conduction_offset_eV": -3.11, "work_of_separation_J_per_m2": 0.88, "shortest_distance_across_A": 1.56, "interface_dipole_eV": -1.53, "alignment": "staggered (type II), with the lower conduction edge in LuVO₄ and the higher valence edge in BeS"}, "standard_errors": {}, "definitions": {"valence_offset_eV": "The film's valence edge less the substrate's.", "conduction_offset_eV": "The film's conduction edge less the substrate's.", "work_of_separation_J_per_m2": "The energy to part the interface into two relaxed slabs, with the film still strained.", "shortest_distance_across_A": "The shortest distance between an atom of the substrate and one of the film.", "interface_dipole_eV": "How far joining raises the film's levels against the substrate's, from where a common vacuum level puts them."}, "search": ["the learned potential PET-MAD, with D3's dispersion, relaxed 32 placings of 2 pairs of endings, and has a work of separation of 0.95 J/m² for this one", "BeS(111)B is made neutral by a partly filled outer plane, and ends, before relaxing and in 4 cells of its face, in Be, S₄ at 2.1 Å, Be₄ at 2.8 Å", "LuVO₄ ends, before relaxing and in one cell of its face, in O₂, Lu₂V₂O₄ at 1.3 Å, O₂ at 2.6 Å"], "other_endings": ["in the same DFT with BeS ending in S₃, Be₄ at 0.7 Å, S₄ at 2.8 Å, which ranks 0.65 J/m² behind: valence offset −2.35 eV, conduction offset −2.01 eV, dipole −1.46 eV and work of separation 0.68 J/m², with a bare ionisation energy of 7.97 eV for BeS and O–Be nearest across (its joined cell's furthest atom, of Be, moved 1.32 Å; less sure, for a field in a slab, next to no gap in the joined cell, states deep in a bare slab's gap and a rearranged joined cell)"], "bonding": "shortest distance across 1.56 Å (O–Be, the film's atom first); contacts within 1.17 times their covalent radii and 0.7 Å of both atoms' shortest: O–Be 3.7 per nm² at 1.56–1.57 Å, Lu–S 4.9 per nm² at 3.25–3.36 Å", "structure": {"cell_A": [[6.88, 0.0, 0.0], [0.0, 11.916, 0.0], [0.0, 0.0, 56.0]], "symbols": "Be Be Be S S S S Be Be Be Be S S S S Be Be Be Be S S S S Be Be Be Be S S S S Be Be Be Be S S S S Be Be Be Be S S S S Be Be Be Be S S S S Be Be Be Be S S S S Be Be Be Be S S S S Be Be Be Be S S S S Be Be Be Be S S S S Be Be Be Be S S S S Be Be Be Be S S S S Be Be Be Be S S S S Be Be Be Be S S S S Be Be Be Be S S S S Be O O Lu Lu V V O O O O O O O O Lu Lu V V O O O O O O O O Lu Lu V V O O O O O O O O Lu Lu V V O O O O O O O O Lu Lu V V O O O O O O O O Lu Lu V V O O O O O O O O Lu Lu V V O O O O O O O O Lu Lu V V O O O O O O O O Lu Lu V V O O O O O O O O Lu Lu V V O O O O O O O O Lu Lu V V O O O O O O O O Lu Lu V V O O O O O O", "substrate_atoms": 128, "positions_from_the_learned_potential_A": [[0.1, 3.92, 6.84], [1.72, 1.1, 6.84], [3.35, 3.92, 6.84], [3.5, 1.95, 6.92], [1.72, 5.04, 6.92], [6.82, 1.95, 6.92], [5.16, 4.97, 6.94], [1.72, 4.96, 9.02], [3.45, 1.98, 9.02], [5.16, 4.96, 9.11], [6.88, 1.98, 9.02], [5.16, 2.97, 9.76], [3.44, 5.96, 9.76], [1.72, 2.98, 9.76], [0.01, 5.96, 9.76], [0.0, -0.0, 11.86], [5.16, 2.98, 11.86], [3.44, -0.0, 11.86], [1.72, 2.98, 11.86], [0.0, 3.97, 12.56], [1.72, 0.99, 12.56], [3.44, 3.97, 12.56], [5.16, 0.99, 12.56], [1.72, 0.99, 14.66], [0.0, 3.97, 14.66], [5.16, 0.99, 14.66], [3.44, 3.97, 14.66], [1.72, 4.96, 15.37], [3.44, 1.99, 15.37], [5.16, 4.96, 15.37], [0.0, 1.99, 15.37], [3.44, 1.99, 17.47], [1.72, 4.96, 17.47], [0.0, 1.99, 17.47], [5.16, 4.96, 17.47], [0.0, -0.0, 18.18], [5.16, 2.98, 18.18], [3.44, -0.0, 18.18], [1.72, 2.98, 18.18], [5.16, 2.98, 20.28], [3.44, 5.96, 20.28], [1.72, 2.98, 20.28], [6.88, 5.96, 20.28], [1.72, 0.99, 20.98], [0.0, 3.97, 20.98], [5.16, 0.99, 20.98], [3.44, 3.97, 20.98], [6.88, 3.97, 23.12], [1.7, 0.97, 23.1], [3.44, 3.98, 23.11], [5.17, 1.0, 23.08], [3.44, 1.96, 23.71], [1.72, 4.99, 23.78], [6.88, 1.97, 23.83], [5.16, 4.99, 23.79], [1.66, 5.01, 25.91], [3.44, 1.87, 25.79], [5.22, 5.01, 25.9], [6.87, 1.88, 26.0], [5.1, 2.99, 26.48], [3.45, 5.88, 26.78], [1.76, 2.98, 26.45], [6.88, 5.97, 26.73], [3.42, 3.78, 27.39], [3.54, 9.88, 6.84], [5.16, 7.06, 6.84], [6.79, 9.88, 6.84], [0.06, 7.91, 6.92], [5.16, 11.0, 6.92], [3.38, 7.91, 6.92], [1.72, 10.92, 6.94], [5.16, 10.92, 9.02], [0.01, 7.94, 9.02], [1.72, 10.92, 9.11], [3.44, 7.94, 9.02], [1.72, 8.93, 9.76], [6.88, 0.0, 9.76], [5.16, 8.93, 9.76], [3.45, 11.92, 9.76], [3.44, 5.96, 11.86], [1.72, 8.94, 11.86], [0.0, 5.96, 11.86], [5.16, 8.94, 11.86], [3.44, 9.93, 12.56], [5.16, 6.95, 12.56], [6.88, 9.93, 12.56], [1.72, 6.95, 12.56], [5.16, 6.95, 14.66], [3.44, 9.93, 14.66], [1.72, 6.95, 14.66], [6.88, 9.93, 14.66], [5.16, 10.92, 15.37], [0.0, 7.94, 15.37], [1.72, 10.92, 15.37], [3.44, 7.94, 15.37], [6.88, 7.94, 17.47], [5.16, 10.92, 17.47], [3.44, 7.94, 17.47], [1.72, 10.92, 17.47], [3.44, 5.96, 18.18], [1.72, 8.94, 18.18], [0.0, 5.96, 18.18], [5.16, 8.94, 18.18], [1.72, 8.94, 20.28], [0.0, 11.92, 20.28], [5.16, 8.94, 20.28], [3.44, 11.92, 20.28], [5.16, 6.95, 20.98], [3.44, 9.93, 20.98], [1.72, 6.95, 20.98], [6.88, 9.93, 20.98], [3.42, 9.95, 23.12], [5.16, 6.95, 23.08], [0.01, 9.94, 23.12], [1.71, 6.94, 23.06], [0.01, 7.93, 23.74], [5.16, 10.95, 23.79], [3.42, 7.92, 23.75], [1.71, 10.93, 23.84], [5.14, 11.03, 25.93], [0.1, 7.88, 25.86], [1.72, 10.9, 26.03], [3.32, 7.95, 25.84], [1.71, 8.9, 26.61], [6.86, 11.89, 26.81], [5.15, 8.9, 26.27], [3.43, 11.91, 26.76], [5.18, 9.07, 28.17], [3.44, 11.61, 49.16], [0.0, 0.64, 49.16], [0.0, 8.37, 47.79], [3.44, 9.84, 47.79], [3.44, 6.81, 47.98], [0.01, 11.4, 47.98], [2.15, 7.94, 48.01], [1.29, 10.27, 48.02], [4.73, 7.94, 48.02], [5.59, 10.27, 48.01], [0.01, 0.45, 46.56], [3.44, 11.8, 46.56], [0.0, 8.78, 45.64], [3.45, 9.44, 45.64], [3.44, 11.37, 44.35], [0.01, 6.84, 44.35], [6.88, 9.83, 44.31], [3.45, 8.39, 44.31], [5.58, 10.9, 44.33], [4.75, 7.31, 44.33], [1.31, 10.88, 44.31], [2.14, 7.34, 44.31], [3.5, 9.41, 42.98], [6.83, 8.8, 42.98], [3.38, 11.79, 42.14], [0.08, 0.47, 42.14], [0.01, 8.38, 40.79], [3.43, 9.83, 40.79], [3.46, 6.85, 40.79], [6.87, 11.37, 40.79], [2.17, 7.92, 40.78], [1.28, 10.3, 40.79], [4.77, 7.92, 40.8], [5.56, 10.3, 40.8], [0.06, 0.48, 39.45], [3.39, 11.78, 39.45], [6.82, 8.81, 38.61], [3.52, 9.41, 38.61], [3.45, 11.36, 37.26], [6.87, 6.85, 37.26], [0.02, 9.83, 37.26], [3.43, 8.39, 37.26], [5.61, 10.9, 37.25], [4.72, 7.32, 37.26], [1.33, 10.9, 37.27], [2.12, 7.32, 37.27], [3.5, 9.41, 35.92], [6.83, 8.8, 35.92], [3.38, 11.79, 35.08], [0.08, 0.47, 35.08], [6.88, 8.39, 33.77], [3.45, 9.83, 33.76], [3.42, 6.84, 33.74], [0.03, 11.37, 33.73], [2.14, 7.92, 33.73], [1.32, 10.29, 33.74], [4.74, 7.91, 33.69], [5.59, 10.32, 33.69], [0.09, 0.49, 32.39], [3.46, 11.77, 32.37], [0.2, 8.82, 31.53], [3.25, 9.43, 31.52], [3.47, 11.39, 30.2], [6.87, 6.81, 30.22], [0.02, 9.84, 30.21], [3.44, 8.39, 30.21], [5.64, 10.94, 30.39], [4.69, 7.3, 30.44], [1.35, 10.87, 29.94], [2.12, 7.36, 29.95], [3.9, 9.5, 28.96], [6.46, 8.7, 28.97], [3.44, 5.65, 49.16], [0.0, 6.6, 49.16], [0.0, 2.41, 47.79], [3.44, 3.88, 47.79], [3.44, 0.85, 47.98], [0.01, 5.44, 47.98], [2.15, 1.98, 48.01], [1.29, 4.31, 48.02], [4.73, 1.98, 48.02], [5.59, 4.32, 48.01], [0.01, 6.41, 46.56], [3.44, 5.85, 46.56], [0.0, 2.82, 45.64], [3.45, 3.48, 45.64], [3.44, 5.42, 44.35], [0.01, 0.88, 44.35], [6.88, 3.87, 44.31], [3.45, 2.43, 44.31], [5.58, 4.94, 44.33], [4.75, 1.35, 44.33], [1.31, 4.93, 44.31], [2.14, 1.38, 44.31], [3.5, 3.45, 42.98], [6.83, 2.84, 42.98], [3.38, 5.83, 42.14], [0.08, 6.43, 42.14], [0.01, 2.42, 40.79], [3.43, 3.87, 40.79], [3.46, 0.89, 40.79], [6.87, 5.41, 40.79], [2.17, 1.96, 40.78], [1.28, 4.34, 40.79], [4.77, 1.96, 40.8], [5.56, 4.34, 40.8], [0.06, 6.43, 39.45], [3.39, 5.82, 39.45], [6.82, 2.85, 38.61], [3.52, 3.45, 38.61], [3.45, 5.4, 37.26], [6.87, 0.9, 37.26], [0.02, 3.87, 37.26], [3.43, 2.43, 37.26], [5.61, 4.94, 37.25], [4.72, 1.36, 37.26], [1.33, 4.94, 37.27], [2.12, 1.36, 37.27], [3.5, 3.45, 35.92], [6.83, 2.84, 35.92], [3.38, 5.83, 35.08], [0.08, 6.43, 35.08], [0.01, 2.43, 33.74], [3.44, 3.86, 33.77], [3.44, 0.88, 33.73], [0.01, 5.42, 33.73], [2.15, 1.97, 33.69], [1.3, 4.33, 33.69], [4.76, 1.94, 33.75], [5.57, 4.37, 33.74], [6.87, 6.47, 32.39], [3.38, 5.78, 32.41], [6.79, 2.84, 31.51], [3.53, 3.41, 31.52], [3.42, 5.41, 30.27], [0.03, 0.92, 30.2], [6.86, 3.85, 30.14], [3.47, 2.44, 30.16], [5.56, 4.98, 30.02], [4.75, 1.34, 30.03], [1.29, 4.97, 30.21], [2.18, 1.34, 30.21], [3.38, 3.64, 28.94], [0.07, 2.73, 28.95]], "relaxed_positions_A": [[0.1, 3.92, 6.84], [1.72, 1.1, 6.84], [3.35, 3.92, 6.84], [3.5, 1.95, 6.92], [1.72, 5.04, 6.92], [6.82, 1.95, 6.92], [5.16, 4.97, 6.94], [1.72, 4.96, 9.02], [3.45, 1.98, 9.02], [5.16, 4.96, 9.11], [6.88, 1.98, 9.02], [5.16, 2.97, 9.76], [3.44, 5.96, 9.76], [1.72, 2.98, 9.76], [0.01, 5.96, 9.76], [0.0, 0.0, 11.86], [5.16, 2.98, 11.86], [3.44, 0.0, 11.86], [1.72, 2.98, 11.86], [0.0, 3.97, 12.56], [1.72, 0.99, 12.56], [3.44, 3.97, 12.56], [5.16, 0.99, 12.56], [1.72, 0.99, 14.66], [0.0, 3.97, 14.66], [5.16, 0.99, 14.66], [3.44, 3.97, 14.66], [1.72, 4.96, 15.37], [3.44, 1.99, 15.37], [5.16, 4.96, 15.37], [0.0, 1.99, 15.37], [3.44, 1.99, 17.47], [1.72, 4.96, 17.47], [0.0, 1.99, 17.47], [5.16, 4.96, 17.47], [0.0, 0.0, 18.18], [5.16, 2.98, 18.18], [3.44, 0.0, 18.18], [1.72, 2.98, 18.18], [5.16, 2.98, 20.28], [3.44, 5.96, 20.28], [1.72, 2.98, 20.28], [6.88, 5.96, 20.28], [1.72, 0.99, 20.98], [0.0, 3.97, 20.98], [5.16, 0.99, 20.98], [3.44, 3.97, 20.98], [6.88, 3.97, 23.12], [1.71, 0.97, 23.09], [3.44, 3.97, 23.11], [5.17, 0.99, 23.07], [3.44, 1.96, 23.75], [1.72, 4.99, 23.82], [6.88, 1.97, 23.83], [5.16, 4.99, 23.83], [1.65, 5.01, 25.94], [3.44, 1.88, 25.82], [5.23, 5.01, 25.95], [6.86, 1.87, 25.96], [5.12, 2.98, 26.52], [3.45, 5.89, 26.88], [1.75, 2.97, 26.48], [6.88, 5.99, 26.81], [3.42, 3.8, 27.34], [3.54, 9.88, 6.84], [5.16, 7.06, 6.84], [6.79, 9.88, 6.84], [0.06, 7.91, 6.92], [5.16, 11.0, 6.92], [3.38, 7.91, 6.92], [1.72, 10.92, 6.94], [5.16, 10.92, 9.02], [0.01, 7.94, 9.02], [1.72, 10.92, 9.11], [3.44, 7.94, 9.02], [1.72, 8.93, 9.76], [6.88, 0.0, 9.76], [5.16, 8.93, 9.76], [3.45, 11.92, 9.76], [3.44, 5.96, 11.86], [1.72, 8.94, 11.86], [0.0, 5.96, 11.86], [5.16, 8.94, 11.86], [3.44, 9.93, 12.56], [5.16, 6.95, 12.56], [6.88, 9.93, 12.56], [1.72, 6.95, 12.56], [5.16, 6.95, 14.66], [3.44, 9.93, 14.66], [1.72, 6.95, 14.66], [6.88, 9.93, 14.66], [5.16, 10.92, 15.37], [0.0, 7.94, 15.37], [1.72, 10.92, 15.37], [3.44, 7.94, 15.37], [6.88, 7.94, 17.47], [5.16, 10.92, 17.47], [3.44, 7.94, 17.47], [1.72, 10.92, 17.47], [3.44, 5.96, 18.18], [1.72, 8.94, 18.18], [0.0, 5.96, 18.18], [5.16, 8.94, 18.18], [1.72, 8.94, 20.28], [0.0, 11.92, 20.28], [5.16, 8.94, 20.28], [3.44, 11.92, 20.28], [5.16, 6.95, 20.98], [3.44, 9.93, 20.98], [1.72, 6.95, 20.98], [6.88, 9.93, 20.98], [3.42, 9.95, 23.11], [5.17, 6.95, 23.08], [0.01, 9.94, 23.12], [1.71, 6.94, 23.06], [0.02, 7.93, 23.76], [5.16, 10.96, 23.81], [3.42, 7.92, 23.75], [1.71, 10.94, 23.87], [5.14, 11.04, 25.94], [0.11, 7.88, 25.86], [1.71, 10.9, 26.06], [3.32, 8.01, 25.82], [1.72, 8.9, 26.65], [6.85, 11.91, 26.87], [5.16, 8.9, 26.25], [3.43, 11.91, 26.84], [5.18, 9.08, 28.14], [3.45, 11.61, 49.05], [0.01, 0.64, 49.05], [0.01, 8.37, 47.67], [3.45, 9.84, 47.67], [3.45, 6.81, 47.86], [0.01, 11.4, 47.86], [2.16, 7.94, 47.9], [1.3, 10.27, 47.9], [4.74, 7.94, 47.91], [5.6, 10.28, 47.89], [0.02, 0.45, 46.44], [3.45, 11.81, 46.45], [0.01, 8.78, 45.52], [3.45, 9.44, 45.53], [3.45, 11.38, 44.23], [0.01, 6.84, 44.23], [6.88, 9.83, 44.19], [3.46, 8.39, 44.2], [5.59, 10.9, 44.21], [4.76, 7.31, 44.21], [1.32, 10.89, 44.19], [2.14, 7.34, 44.2], [3.51, 9.41, 42.86], [6.84, 8.8, 42.86], [3.38, 11.79, 42.02], [0.08, 0.48, 42.02], [0.02, 8.38, 40.68], [3.44, 9.84, 40.68], [3.46, 6.85, 40.67], [6.88, 11.37, 40.68], [2.17, 7.92, 40.67], [1.29, 10.3, 40.67], [4.78, 7.92, 40.68], [5.56, 10.3, 40.68], [0.07, 0.48, 39.33], [3.4, 11.78, 39.33], [6.82, 8.81, 38.49], [3.52, 9.41, 38.49], [3.46, 11.36, 37.15], [6.88, 6.86, 37.15], [0.02, 9.83, 37.14], [3.44, 8.39, 37.15], [5.61, 10.9, 37.14], [4.73, 7.32, 37.14], [1.34, 10.9, 37.15], [2.12, 7.32, 37.15], [3.51, 9.41, 35.8], [6.84, 8.8, 35.8], [3.38, 11.79, 34.96], [0.08, 0.48, 34.96], [6.89, 8.38, 33.64], [3.46, 9.85, 33.64], [3.43, 6.86, 33.63], [0.04, 11.37, 33.62], [2.15, 7.95, 33.64], [1.32, 10.27, 33.65], [4.75, 7.92, 33.61], [5.59, 10.3, 33.61], [0.09, 0.49, 32.29], [3.47, 11.77, 32.28], [0.17, 8.81, 31.47], [3.29, 9.44, 31.46], [3.49, 11.4, 30.04], [6.86, 6.8, 30.07], [0.03, 9.84, 30.16], [3.43, 8.39, 30.16], [5.65, 10.95, 30.33], [4.69, 7.29, 30.34], [1.37, 10.86, 29.9], [2.11, 7.36, 29.92], [3.88, 9.5, 28.91], [6.47, 8.71, 28.92], [3.45, 5.65, 49.05], [0.01, 6.6, 49.05], [0.01, 2.41, 47.67], [3.45, 3.88, 47.67], [3.45, 0.85, 47.86], [0.01, 5.44, 47.86], [2.16, 1.98, 47.9], [1.3, 4.31, 47.9], [4.74, 1.99, 47.91], [5.6, 4.32, 47.89], [0.02, 6.41, 46.44], [3.45, 5.85, 46.45], [0.01, 2.82, 45.52], [3.45, 3.48, 45.53], [3.45, 5.42, 44.23], [0.01, 0.88, 44.23], [6.88, 3.87, 44.19], [3.46, 2.43, 44.2], [5.59, 4.94, 44.21], [4.76, 1.35, 44.21], [1.32, 4.93, 44.19], [2.14, 1.38, 44.2], [3.51, 3.46, 42.86], [6.84, 2.85, 42.86], [3.38, 5.83, 42.02], [0.08, 6.43, 42.02], [0.02, 2.42, 40.68], [3.44, 3.88, 40.68], [3.46, 0.89, 40.67], [6.88, 5.41, 40.68], [2.17, 1.96, 40.67], [1.29, 4.34, 40.67], [4.78, 1.96, 40.68], [5.56, 4.34, 40.68], [0.07, 6.44, 39.33], [3.4, 5.82, 39.33], [6.82, 2.85, 38.49], [3.52, 3.46, 38.49], [3.46, 5.4, 37.15], [6.88, 0.9, 37.15], [0.02, 3.87, 37.14], [3.44, 2.43, 37.15], [5.61, 4.94, 37.14], [4.73, 1.36, 37.14], [1.34, 4.94, 37.15], [2.12, 1.36, 37.15], [3.51, 3.46, 35.8], [6.84, 2.85, 35.8], [3.38, 5.83, 34.96], [0.08, 6.43, 34.96], [0.02, 2.42, 33.61], [3.45, 3.88, 33.64], [3.45, 0.9, 33.62], [0.01, 5.41, 33.62], [2.16, 1.99, 33.6], [1.3, 4.32, 33.6], [4.77, 1.96, 33.65], [5.58, 4.35, 33.65], [6.87, 6.47, 32.29], [3.38, 5.79, 32.31], [6.82, 2.83, 31.45], [3.52, 3.44, 31.47], [3.41, 5.43, 30.14], [0.05, 0.92, 30.06], [6.87, 3.85, 30.09], [3.47, 2.44, 30.12], [5.56, 4.98, 29.98], [4.76, 1.34, 29.98], [1.29, 4.99, 30.14], [2.19, 1.33, 30.14], [3.38, 3.61, 28.9], [0.08, 2.74, 28.89]], "largest_force_eV_per_A": 0.026}, "notes_on_the_results": {"warnings": ["The slab of BeS carries a field, by which its levels are put 0.14 eV higher at the interface than in its middle. The values are less sure for that.", "BeS's bare levels, and so the dipole, are those of its partly filled plane, and may be far from a real surface's. So may the line-up, where the crystals hardly bond.", "In the slab of LuVO₄, the elements' potentials have shifted from the bulk's by amounts that differ by 0.27 eV, and their mean places its edges.", "The joined cell has rearranged, moving an atom of Be in BeS by 2.3 Å, and another search could end elsewhere.", "Alone, the slab of BeS has rearranged, moving an atom of Be by 2.6 Å. Its bare levels are that slab's, and the work is measured against it."]}, "run_times": ["structure search with the learned potential PET-MAD and D3 (272 atoms): 1,011 s on 16 vCPUs (AMD EPYC).", "r²SCAN+rVV10 potentials and edges of a bulk crystal in our DFT code (2 atoms): 4 s on 16 vCPUs (AMD EPYC).", "HSE06 band edges of a bulk crystal in our DFT code (2 atoms): 6 s on 16 vCPUs (AMD EPYC).", "r²SCAN+rVV10 potentials and edges of a bulk crystal in our DFT code (12 atoms): 6 s on 16 vCPUs (AMD EPYC).", "HSE06 band edges of a bulk crystal in our DFT code (12 atoms): 53 s on 16 vCPUs (AMD EPYC).", "r²SCAN+rVV10 relaxation of a slab in our DFT code, 3 runs (144 to 272 atoms): 1,406 to 7,742 s each on 16 vCPUs (AMD EPYC, Intel Xeon).", "r²SCAN+rVV10 single point of a slab in our DFT code, 3 runs (144 to 272 atoms): 898 to 9,895 s each on 16 vCPUs (Intel Xeon).", "r²SCAN+rVV10 relaxation of a slab in our DFT code, 2 runs (128 atoms): 46 to 83 s each on 16 vCPUs (AMD EPYC).", "r²SCAN+rVV10 single point of a slab in our DFT code, 2 runs (128 atoms): 37 to 76 s each on 16 vCPUs (AMD EPYC, Intel Xeon)."]}